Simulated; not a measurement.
{"formula": "AcReH9", "space_group": "P6_3/mmc", "property": "Bader charges", "method": {"name": "r²SCAN, with Bader's analysis of the density", "program": "our DFT code", "known_error": "In our tests on over 100 crystals, our DFT code's and VASP's mean charges of an element differed by 0.01 e in the median, and by about 0.3 e at most, in perchlorates, where our DFT code's match a calculation with all the electrons."}, "notes": ["A Bader charge is not an oxidation state: in a salt it's usually smaller, and in an alloy it also counts how the atoms share the space.", "Our own script averages the atoms' charges, and gives any maximum of the density on a bond between two like atoms of a non-metal or metalloid to those atoms.", "Electrons between the atoms, as in an electride, count as an atom's unless the density has a maximum there.", "The values leave out spin–orbit coupling."], "values": {"mean_charges_e": {"Ac": 2.06, "Re": 1.16, "H": -0.36}, "mean_basin_volumes_Å3": {"Ac": 23.6, "Re": 13.7, "H": 7.0}}, "structure": {"cell": {"a": 5.053, "c": 9.038}, "sites": [["Ac", "2a", 0, 0, 0], ["Re", "2c", "1/3", "2/3", 0.25], ["H", "6h", 0.1373, 0.2746, 0.25], ["H", "12k", 0.4725, 0.945, 0.116]], "relaxed_in": "r²SCAN", "starting_structure": "a guess, made by putting other elements into another crystal's structure, and relaxing or resizing it with learned potentials"}, "ground_state": {"method": "r²SCAN", "program": "our DFT code", "energy_above_hull_meV_per_atom": 0, "magnetic_order": "none"}, "notes_on_the_results": {"notes": ["The remaining notes are on the crystal's structure and ground state.", "The crystal's relaxation began in space group Ama2 with 22 atoms in the primitive cell, and ended within 0.03 Å of the higher symmetry of space group P6_3/mmc.", "The ground state's Fermi level lies about 0.6 eV above a gap of about 3.7 eV, with 2 electrons between them for every 22 atoms."]}, "run_times": {"this_property": ["Our DFT code, r²SCAN single point with Bader charges (22 atoms, 500 k-points): 27 s on 16 vCPUs (Intel Xeon)."]}}